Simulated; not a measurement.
{"formula": "CaLa4Ag5", "space_group": "P4/mmm", "property": "plasma frequency and Fermi velocity", "method": {"name": "r²SCAN", "program": "The DFT code and BoltzTraP2 26.3.1", "known_error": "In our tests on 28 metals, its plasma frequencies missed the measured ones by 13% in the median and were mostly too high, most of all in the magnets Fe and FeSn, at 1.7 and 2.6 times the measured."}, "notes": ["BoltzTraP2 interpolated the bands from 507 irreducible k-points. The sums over the Fermi surface are at 300 K, without spin–orbit coupling. The plasma frequency is Drude's, unscreened. All electrons are taken to have one mean free path λ, which isn't calculated. Correlations that make electrons heavier are left out."], "caution": "The crystal's structure or ground state is in some doubt; see the notes after the results.", "values": {"plasma_frequency_eV": 4.28, "rms_fermi_velocity_1e5_m_per_s": 5.11, "resistivity_times_mean_free_path_1e-16_ohm_m2": 14.3, "lowest_plasma_frequency_eV": 3.56, "highest_plasma_frequency_eV": 4.59, "resistivity_times_mean_free_path_along_best_axis_1e-16_ohm_m2": 12.4, "resistivity_times_mean_free_path_along_worst_axis_1e-16_ohm_m2": 20.5}, "structure": {"cell": {"a": 3.776, "c": 19.145}, "sites": [["Ca", "1a", 0, 0, 0], ["La", "2g", 0, 0, 0.196], ["La", "2g", 0, 0, 0.3992], ["Ag", "1d", 0.5, 0.5, 0.5], ["Ag", "2h", 0.5, 0.5, 0.0969], ["Ag", "2h", 0.5, 0.5, 0.2971]], "relaxed_in": "r²SCAN", "starting_structure": "a guess, made by putting other elements into a known structure and scaling its cell"}, "ground_state": {"method": "r²SCAN", "program": "dft", "energy_above_hull_meV_per_atom": 18, "magnetic_order": "none"}, "notes_on_the_results": {"notes": ["The plasma frequency is 4.59 eV in the ab plane and 3.56 along c, with a root mean square of 4.28. On their own k-mesh, these sums have 0.73 states per eV and atom at the Fermi level.", "The resistivity times λ is 12.4 × 10⁻¹⁶ Ω m² in the ab plane and 20.5 along c, with a harmonic mean of 14.3.", "The remaining notes are on the crystal's structure and ground state.", "The crystal's relaxation moved far from the starting structure."]}, "run_times": {"this_property": ["r²SCAN single point with band energies (10 atoms, 162 k-points, bands at 44 k-points): 52 s on 4 vCPUs (Intel Xeon).", "r²SCAN single point with band energies, 6 runs (10 atoms, 162 k-points): from 19 s (bands at 98 k-points) to 63 s (bands at 320 k-points) on 16 vCPUs (Intel Xeon), summing to 4.9 min.", "BoltzTraP2, band interpolation and Boltzmann transport, 4 runs (10 atoms, 9 bands): from 4 s (44 irreducible k-points) to 7 s (210 irreducible k-points) on 4 vCPUs (AMD EPYC), summing to 22 s.", "Together these used 83 vCPU-minutes."]}}